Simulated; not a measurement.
{"material": "P4₂/nmc HfO₂(100) on Pnma MoO₃(100)", "family": "junctions of semiconductors and insulators", "design": {"substrate": "MoO3", "film": "HfO2 P4_2/nmc", "fit": 1}, "method": "One abrupt interface between two stoichiometric slabs in vacuum, at 0 K, with the film strained to the substrate. Indices are on the axes of each space group's standard setting. Each crystal was relaxed beforehand in r²SCAN+rVV10 in VASP. The learned potential PET-MAD ranked its faces and endings, and with D3 chose the arrangement, and but for magnetic metals and some other magnets set the film's thinning and inner displacements and each slab's far face, which DFT holds as they are. r²SCAN+rVV10 in our DFT code (PAW, 480 eV, dipole correction) relaxed up to 6 Å on each side of the interface, and the same atoms of each slab alone, for up to three pairs of endings. The values are those of the pair with the highest work of separation less the cost of its two cuts, which is the potential's less what the bare slabs gain in DFT. Band edges are those of the unstrained bulk crystals in HSE06, plus any spin–orbit shift from r²SCAN in VASP, lined up by the atoms' potentials in each slab's middle, and followed to the interface along any field there.", "check_against_measurements": {"summary": "The valence offsets were compared with published measurements on 103 pairs, whatever face was measured, and the conduction offsets on 40, many of them derived from measured gaps. They were 0.91 and 0.93 eV off (root mean square). Half of the valence offsets were within 0.38 eV, but 19 missed by over 1 eV, and the worst by 3.9 eV. Sorted afterwards, those with a face that is said to be made neutral by a partly filled plane, or with a warning of a field, did no better than predicting no change, and those with a gap of over 6 eV were about 1.2 eV off. The work and the dipole are unchecked. About a fifth of the library was added after this comparison: most of its magnets, ordered alloys and semimetals, every crystal of over 24 atoms, and those with Pr, Nd or a noble gas.", "properties": {"valence offset": {"bar": "missed, with a mean error in a change of 0.92 eV, against a bar of 0.35 and 1.76 for predicting no change", "least_change_taken_as_resolved": "0.95 eV"}, "conduction offset": {"bar": "missed, with a mean error in a change of 0.70 eV, against a bar of 0.35 and 1.42 for predicting no change", "least_change_taken_as_resolved": "0.95 eV"}}}, "warnings": ["Nothing tests how far the two crystals would react in time, or whether this interface could be grown. Other faces, endings or oxygen contents can give very different values."], "caution": "Some of these results are doubtful; see the notes after them.", "substrate": {"formula": "MoO3", "space_group": "Pnma", "lattice_lengths_A": [13.616, 3.687, 3.901], "face": "(100)", "cells_in_the_ending": 1, "outer_planes_before_relaxing": "O, MoO at 1.8 Å, O at 2.2 Å", "on_the_relaxed_bare_face": "each element's outermost atom lies at a depth of 0.0 Å for O and 1.7 Å for Mo", "hse06_gap_eV": 3.2, "r2scan_rvv10_gap_without_spin_orbit_coupling_eV": 2.25, "spin_orbit_coupling_included": true, "bare_ionisation_energy_eV": 9.53, "bare_electron_affinity_eV": 6.33}, "film": {"formula": "HfO2", "space_group": "P4_2/nmc", "lattice_lengths_A": [3.564, 3.564, 5.152], "face": "(100)", "cells_in_the_ending": 1, "outer_planes_before_relaxing": "HfO₂, HfO₂ at 1.8 Å", "on_the_relaxed_bare_face": "each element's outermost atom lies at a depth of 0.0 Å for O and 0.3 Å for Hf", "note": "The lattice lengths are the unstrained crystal's, and the bare levels the strained film's.", "hse06_gap_eV": 6.3, "r2scan_rvv10_gap_without_spin_orbit_coupling_eV": 5.16, "spin_orbit_coupling_included": true, "bare_ionisation_energy_eV": 6.99, "bare_electron_affinity_eV": 0.69}, "fit": "3 cells of HfO₂(100) on 4 of MoO₃(100), with [010] along [010], in 57.5 Å² and 195 atoms; the film is strained by +3.4% and +1.0% in the plane and −1.8% along its normal", "values": {"valence_offset_eV": 1.78, "conduction_offset_eV": 4.88, "work_of_separation_J_per_m2": 0.7, "shortest_distance_across_A": 2.21, "interface_dipole_eV": -0.76, "alignment": "staggered (type II), with the lower conduction edge in MoO₃ and the higher valence edge in HfO₂"}, "standard_errors": {}, "definitions": {"valence_offset_eV": "The film's valence edge less the substrate's.", "conduction_offset_eV": "The film's conduction edge less the substrate's.", "work_of_separation_J_per_m2": "The energy to part the interface into two relaxed slabs, with the film still strained.", "shortest_distance_across_A": "The shortest distance between an atom of the substrate and one of the film.", "interface_dipole_eV": "How far joining raises the film's levels against the substrate's, from where a common vacuum level puts them."}, "search": ["the learned potential PET-MAD, with D3's dispersion, relaxed 32 placings, and has a work of separation of 0.98 J/m² for this one", "MoO₃ ends, before relaxing and in one cell of its face, in O, MoO at 1.8 Å, O at 2.2 Å", "HfO₂ ends, before relaxing and in one cell of its face, in HfO₂, HfO₂ at 1.8 Å"], "other_endings": [], "bonding": "shortest distance across 2.21 Å (Hf–O, the film's atom first); contacts within 1.17 times their covalent radii and 0.7 Å of both atoms' shortest: Hf–O 5.2 per nm² at 2.21–2.37 Å", "structure": {"cell_A": [[3.687, 0.0, 0.0], [0.0, 15.606, 0.0], [0.0, 0.0, 53.76]], "symbols": "O Mo O O O O Mo O O Mo O O O O Mo O O Mo O O O O Mo O O Mo O O O O Mo O O Mo O O O O Mo O O Mo O O O O Mo O O Mo O O O O Mo O O Mo O O O O Mo O O Mo O O O O Mo O O Mo O O O O Mo O O Mo O O O O Mo O O Mo O O O O Mo O Hf O O Hf O O Hf O O Hf O O Hf O O Hf O O Hf O O Hf O O Hf O O Hf O O Hf O O Hf O O Hf O O Hf O O Hf O O Hf O O Hf O O Hf O O Hf O O Hf O O Hf O O Hf O O Hf O O Hf O O Hf O O Hf O O Hf O O Hf O O Hf O O Hf O O Hf O O Hf O O Hf O O", "substrate_atoms": 96, "positions_from_the_learned_potential_A": [[0.92, 0.11, 7.08], [0.92, 0.28, 8.74], [0.92, 2.02, 8.95], [2.76, 15.59, 9.28], [0.92, 3.9, 11.11], [2.76, 1.88, 11.41], [2.76, 3.61, 11.64], [2.77, 3.77, 13.31], [0.92, 1.82, 13.9], [0.92, 1.65, 15.57], [0.92, 3.82, 15.79], [2.77, 1.95, 16.1], [0.92, 1.95, 17.92], [2.77, 0.08, 18.23], [2.77, 2.25, 18.45], [2.77, 2.08, 20.12], [0.92, 0.13, 20.71], [0.92, 0.27, 22.37], [0.92, 2.01, 22.64], [2.76, 0.02, 22.98], [0.92, 3.87, 24.89], [2.76, 1.82, 25.27], [2.77, 3.55, 25.39], [2.77, 3.77, 27.08], [0.92, 4.01, 7.08], [0.92, 4.18, 8.74], [0.92, 5.92, 8.95], [2.76, 3.89, 9.28], [0.92, 7.8, 11.11], [2.76, 5.78, 11.41], [2.76, 7.51, 11.64], [2.77, 7.67, 13.31], [0.92, 5.72, 13.9], [0.92, 5.55, 15.57], [0.92, 7.72, 15.79], [2.77, 5.85, 16.1], [0.92, 5.85, 17.92], [2.77, 3.98, 18.23], [2.77, 6.15, 18.45], [2.77, 5.99, 20.12], [0.92, 4.04, 20.71], [0.92, 4.17, 22.37], [0.92, 5.89, 22.64], [2.76, 3.88, 22.96], [0.92, 7.82, 24.87], [2.76, 5.85, 25.34], [2.77, 7.58, 25.42], [2.77, 7.96, 27.09], [0.92, 7.92, 7.08], [0.92, 8.09, 8.74], [0.92, 9.82, 8.95], [2.76, 7.79, 9.28], [0.92, 11.71, 11.11], [2.76, 9.68, 11.41], [2.76, 11.41, 11.64], [2.77, 11.57, 13.31], [0.92, 9.62, 13.9], [0.92, 9.45, 15.57], [0.92, 11.62, 15.79], [2.77, 9.75, 16.1], [0.92, 9.75, 17.92], [2.77, 7.89, 18.23], [2.77, 10.05, 18.45], [2.77, 9.89, 20.12], [0.92, 7.94, 20.71], [0.92, 8.08, 22.37], [0.92, 9.81, 22.61], [2.76, 7.78, 22.92], [0.92, 11.71, 24.72], [2.76, 9.7, 25.09], [2.76, 11.44, 25.23], [2.76, 11.73, 26.88], [0.92, 11.82, 7.08], [0.92, 11.99, 8.74], [0.92, 13.72, 8.95], [2.76, 11.69, 9.28], [0.92, 0.0, 11.11], [2.76, 13.58, 11.41], [2.76, 15.31, 11.64], [2.77, 15.47, 13.31], [0.92, 13.52, 13.9], [0.92, 13.36, 15.57], [0.92, 15.52, 15.79], [2.77, 13.65, 16.1], [0.92, 13.66, 17.92], [2.77, 11.79, 18.23], [2.77, 13.95, 18.45], [2.77, 13.79, 20.12], [0.92, 11.84, 20.71], [0.92, 11.99, 22.37], [0.92, 13.73, 22.62], [2.76, 11.68, 22.9], [0.92, 15.59, 24.91], [2.76, 13.55, 24.87], [2.76, 15.21, 25.32], [2.77, 15.03, 27.02], [2.77, 13.97, 46.37], [0.92, 12.87, 46.68], [0.94, 15.28, 46.64], [0.93, 11.43, 45.14], [2.77, 12.61, 44.88], [2.78, 15.27, 44.85], [2.75, 14.37, 42.97], [0.91, 13.5, 42.94], [0.94, 0.46, 43.12], [0.92, 11.88, 41.32], [2.77, 12.86, 41.32], [2.77, 15.47, 41.32], [2.76, 14.44, 39.58], [0.92, 13.46, 39.57], [0.92, 0.44, 39.57], [0.92, 11.88, 37.82], [2.77, 12.86, 37.82], [2.77, 15.47, 37.82], [2.76, 14.44, 36.08], [0.92, 13.46, 36.07], [0.92, 0.44, 36.08], [0.92, 11.88, 34.33], [2.77, 12.86, 34.32], [2.77, 15.47, 34.32], [2.76, 14.39, 32.63], [0.92, 13.52, 32.73], [0.93, 0.48, 32.56], [0.91, 11.57, 30.49], [2.76, 12.73, 30.76], [2.77, 15.38, 30.82], [2.76, 14.16, 29.21], [0.92, 13.06, 29.0], [0.92, 15.48, 29.09], [2.77, 3.57, 46.37], [0.92, 2.46, 46.68], [0.94, 4.88, 46.64], [0.93, 1.03, 45.14], [2.77, 2.2, 44.88], [2.78, 4.86, 44.85], [2.75, 3.97, 42.97], [0.91, 3.09, 42.94], [0.94, 5.66, 43.12], [0.92, 1.48, 41.32], [2.77, 2.45, 41.32], [2.77, 5.07, 41.32], [2.76, 4.03, 39.58], [0.92, 3.06, 39.57], [0.92, 5.64, 39.57], [0.92, 1.48, 37.82], [2.77, 2.45, 37.82], [2.77, 5.07, 37.82], [2.76, 4.03, 36.08], [0.92, 3.06, 36.07], [0.92, 5.64, 36.08], [0.92, 1.48, 34.33], [2.77, 2.45, 34.32], [2.77, 5.07, 34.32], [2.77, 3.98, 32.65], [0.93, 3.1, 32.73], [0.92, 5.67, 32.57], [0.93, 1.18, 30.59], [2.77, 2.33, 30.85], [2.76, 4.99, 30.85], [2.78, 3.73, 29.29], [0.93, 2.63, 29.09], [0.91, 5.06, 29.09], [2.77, 8.77, 46.37], [0.92, 7.66, 46.68], [0.94, 10.08, 46.64], [0.93, 6.23, 45.14], [2.77, 7.4, 44.88], [2.78, 10.07, 44.85], [2.75, 9.17, 42.97], [0.91, 8.29, 42.94], [0.94, 10.87, 43.12], [0.92, 6.68, 41.32], [2.77, 7.66, 41.32], [2.77, 10.27, 41.32], [2.76, 9.23, 39.58], [0.92, 8.26, 39.57], [0.92, 10.84, 39.57], [0.92, 6.68, 37.82], [2.77, 7.66, 37.82], [2.77, 10.27, 37.82], [2.76, 9.23, 36.08], [0.92, 8.26, 36.07], [0.92, 10.84, 36.08], [0.92, 6.68, 34.33], [2.77, 7.66, 34.32], [2.77, 10.27, 34.32], [2.78, 9.21, 32.61], [0.93, 8.32, 32.72], [0.9, 10.91, 32.52], [0.93, 6.37, 30.6], [2.78, 7.54, 30.84], [2.75, 10.17, 30.78], [2.79, 8.88, 29.24], [0.93, 7.83, 29.13], [0.89, 10.24, 28.98]], "relaxed_positions_A": [[0.92, 0.11, 7.08], [0.92, 0.28, 8.74], [0.92, 2.02, 8.95], [2.76, 15.59, 9.28], [0.92, 3.9, 11.11], [2.76, 1.88, 11.41], [2.76, 3.61, 11.64], [2.77, 3.77, 13.31], [0.92, 1.82, 13.9], [0.92, 1.65, 15.57], [0.92, 3.82, 15.79], [2.77, 1.95, 16.1], [0.92, 1.95, 17.92], [2.77, 0.08, 18.23], [2.77, 2.25, 18.45], [2.77, 2.08, 20.12], [0.92, 0.13, 20.71], [0.92, 0.3, 22.37], [0.92, 2.04, 22.6], [2.76, 0.04, 22.91], [0.92, 3.85, 24.72], [2.76, 1.86, 25.15], [2.78, 3.63, 25.24], [2.77, 3.83, 26.93], [0.92, 4.01, 7.08], [0.92, 4.18, 8.74], [0.92, 5.92, 8.95], [2.76, 3.89, 9.28], [0.92, 7.8, 11.11], [2.76, 5.78, 11.41], [2.76, 7.51, 11.64], [2.77, 7.67, 13.31], [0.92, 5.72, 13.9], [0.92, 5.55, 15.57], [0.92, 7.72, 15.79], [2.77, 5.85, 16.1], [0.92, 5.85, 17.92], [2.77, 3.98, 18.23], [2.77, 6.15, 18.45], [2.77, 5.99, 20.12], [0.92, 4.04, 20.71], [0.92, 4.19, 22.37], [0.92, 5.92, 22.6], [2.76, 3.91, 22.95], [0.92, 7.8, 24.72], [2.76, 5.82, 25.15], [2.76, 7.58, 25.26], [2.76, 7.9, 26.93], [0.92, 7.92, 7.08], [0.92, 8.09, 8.74], [0.92, 9.82, 8.95], [2.76, 7.79, 9.28], [0.92, 11.71, 11.11], [2.76, 9.68, 11.41], [2.76, 11.41, 11.64], [2.77, 11.57, 13.31], [0.92, 9.62, 13.9], [0.92, 9.45, 15.57], [0.92, 11.62, 15.79], [2.77, 9.75, 16.1], [0.92, 9.75, 17.92], [2.77, 7.89, 18.23], [2.77, 10.05, 18.45], [2.77, 9.89, 20.12], [0.92, 7.94, 20.71], [0.92, 8.1, 22.37], [0.92, 9.83, 22.59], [2.76, 7.81, 22.94], [0.92, 11.71, 24.67], [2.76, 9.72, 25.03], [2.76, 11.47, 25.22], [2.76, 11.7, 26.88], [0.92, 11.82, 7.08], [0.92, 11.99, 8.74], [0.92, 13.72, 8.95], [2.76, 11.69, 9.28], [0.92, 0.0, 11.11], [2.76, 13.58, 11.41], [2.76, 15.31, 11.64], [2.77, 15.47, 13.31], [0.92, 13.52, 13.9], [0.92, 13.36, 15.57], [0.92, 15.52, 15.79], [2.77, 13.65, 16.1], [0.92, 13.66, 17.92], [2.77, 11.79, 18.23], [2.77, 13.95, 18.45], [2.77, 13.79, 20.12], [0.92, 11.84, 20.71], [0.92, 12.02, 22.37], [0.92, 13.75, 22.58], [2.76, 11.71, 22.87], [0.92, 15.59, 24.74], [2.76, 13.59, 24.89], [2.77, 15.31, 25.26], [2.77, 15.18, 26.96], [2.77, 14.01, 46.21], [0.92, 12.91, 46.52], [0.94, 15.32, 46.48], [0.93, 11.47, 44.98], [2.77, 12.65, 44.72], [2.78, 15.31, 44.7], [2.75, 14.41, 42.81], [0.91, 13.54, 42.78], [0.94, 0.5, 42.97], [0.92, 11.92, 41.17], [2.77, 12.9, 41.17], [2.77, 15.51, 41.17], [2.76, 14.48, 39.42], [0.92, 13.5, 39.42], [0.92, 0.48, 39.42], [0.92, 11.92, 37.67], [2.77, 12.9, 37.67], [2.77, 15.51, 37.67], [2.76, 14.48, 35.92], [0.92, 13.5, 35.92], [0.92, 0.48, 35.92], [0.92, 11.92, 34.17], [2.77, 12.9, 34.17], [2.77, 15.51, 34.17], [2.77, 14.41, 32.5], [0.92, 13.52, 32.53], [0.92, 0.48, 32.41], [0.92, 11.58, 30.36], [2.77, 12.72, 30.58], [2.77, 15.39, 30.68], [2.77, 14.18, 29.09], [0.92, 13.08, 28.82], [0.92, 15.5, 28.94], [2.77, 3.61, 46.21], [0.92, 2.5, 46.52], [0.94, 4.92, 46.48], [0.93, 1.07, 44.98], [2.77, 2.24, 44.72], [2.78, 4.9, 44.7], [2.75, 4.01, 42.81], [0.91, 3.13, 42.78], [0.94, 5.7, 42.97], [0.92, 1.52, 41.17], [2.77, 2.49, 41.17], [2.77, 5.11, 41.17], [2.76, 4.07, 39.42], [0.92, 3.1, 39.42], [0.92, 5.68, 39.42], [0.92, 1.52, 37.67], [2.77, 2.49, 37.67], [2.77, 5.11, 37.67], [2.76, 4.07, 35.92], [0.92, 3.1, 35.92], [0.92, 5.68, 35.92], [0.92, 1.52, 34.17], [2.77, 2.49, 34.17], [2.77, 5.11, 34.17], [2.77, 4.01, 32.51], [0.92, 3.11, 32.52], [0.92, 5.68, 32.41], [0.92, 1.2, 30.47], [2.77, 2.33, 30.67], [2.77, 5.0, 30.68], [2.77, 3.73, 29.13], [0.92, 2.64, 28.9], [0.92, 5.07, 28.91], [2.77, 8.81, 46.21], [0.92, 7.7, 46.52], [0.94, 10.12, 46.48], [0.93, 6.27, 44.98], [2.77, 7.44, 44.72], [2.78, 10.11, 44.7], [2.75, 9.21, 42.81], [0.91, 8.33, 42.78], [0.94, 10.91, 42.97], [0.92, 6.72, 41.17], [2.77, 7.69, 41.17], [2.77, 10.31, 41.17], [2.76, 9.27, 39.42], [0.92, 8.3, 39.42], [0.92, 10.88, 39.42], [0.92, 6.72, 37.67], [2.77, 7.69, 37.67], [2.77, 10.31, 37.67], [2.76, 9.27, 35.92], [0.92, 8.3, 35.92], [0.92, 10.88, 35.92], [0.92, 6.72, 34.17], [2.77, 7.69, 34.17], [2.77, 10.31, 34.17], [2.77, 9.23, 32.48], [0.92, 8.33, 32.52], [0.92, 10.91, 32.35], [0.92, 6.38, 30.46], [2.77, 7.53, 30.66], [2.76, 10.18, 30.62], [2.77, 8.87, 29.09], [0.92, 7.83, 28.94], [0.92, 10.25, 28.81]], "largest_force_eV_per_A": 0.187}, "notes_on_the_results": {"warnings": ["The slab of HfO₂ carries a field, by which its levels are put 0.18 eV higher at the interface than in its middle. The values are less sure for that.", "The joined cell has next to no gap in r²SCAN, so the offsets depend on how the states there are filled."]}, "run_times": ["structure search with the learned potential PET-MAD and D3 (195 atoms): 409 s on 16 vCPUs (AMD EPYC).", "r²SCAN+rVV10 potentials and edges of a bulk crystal in our DFT code, 2 runs (6 to 16 atoms): 4 to 6 s each on 16 vCPUs (AMD EPYC).", "HSE06 band edges of a bulk crystal in our DFT code, 2 runs (6 to 16 atoms): 7 to 13 s each on 16 vCPUs (AMD EPYC, Intel Xeon).", "r²SCAN+rVV10 relaxation of a slab in our DFT code, 3 runs (96 to 195 atoms): 98 to 1,745 s each on 16 vCPUs (Intel Xeon).", "r²SCAN+rVV10 single point of a slab in our DFT code, 3 runs (96 to 195 atoms): 62 to 432 s each on 16 vCPUs (AMD EPYC, Intel Xeon)."]}